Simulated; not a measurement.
{"material": "Imma Zn₂SnO₄(101) [spinel (111)] on P6₃/mmc Sc₂O₂S(0001)", "family": "junctions of semiconductors and insulators", "design": {"substrate": "Sc2O2S", "film": "Zn2SnO4", "fit": 1}, "method": "One abrupt interface between two stoichiometric slabs in vacuum, at 0 K, with the film strained to the substrate. Indices are on the axes of each space group's standard setting. Each crystal was relaxed beforehand in r²SCAN+rVV10 in VASP. The learned potential PET-MAD ranked its faces and endings, and with D3 chose the arrangement, and but for magnetic metals and some other magnets set the film's thinning and inner displacements and each slab's far face, which DFT holds as they are. r²SCAN+rVV10 in our DFT code (PAW, 480 eV, dipole correction) relaxed up to 6 Å on each side of the interface, and the same atoms of each slab alone, for up to three pairs of endings. The values are those of the pair with the highest work of separation less the cost of its two cuts, which is the potential's less what the bare slabs gain in DFT. That pair's bare film is then compared, by its shape, with a table, made once beforehand, of the substrates that this library's calculations relaxed for the same cut of its face. Here the most like of them lies clearly above the lowest in a cell that tiles this one, of those with no more paired anions. So the film is also started from that lowest slab, strained to fit, and relaxed and run in the same way as the search's. It ends 0.12 J/m² lower, so the work of separation, the film's bare levels and the dipole are that film's. The field that carries the film's band edges to the interface in the joined cell is still fitted with the search's own film. Band edges are those of the unstrained bulk crystals in HSE06, plus any spin–orbit shift, lined up by the atoms' potentials in each slab's middle, and followed to the interface along any field there. The spin–orbit shifts of Zn₂SnO₄ are from r²SCAN in VASP.", "check_against_measurements": {"summary": "The valence offsets were compared with published measurements on 103 pairs, whatever face was measured, and the conduction offsets on 40, many of them derived from measured gaps. They were 0.91 and 0.93 eV off (root mean square). Half of the valence offsets were within 0.38 eV, but 19 missed by over 1 eV, and the worst by 3.9 eV. Sorted afterwards, those with a face that is said to be made neutral by a partly filled plane, or with a warning of a field, did no better than predicting no change, and those with a gap of over 6 eV were about 1.2 eV off. The work and the dipole are unchecked. About a fifth of the library was added after this comparison: most of its magnets, ordered alloys and semimetals, every crystal of over 24 atoms, and those with Pr, Nd or a noble gas.", "properties": {"valence offset": {"bar": "missed, with a mean error in a change of 0.92 eV, against a bar of 0.35 and 1.76 for predicting no change", "least_change_taken_as_resolved": "0.95 eV"}, "conduction offset": {"bar": "missed, with a mean error in a change of 0.70 eV, against a bar of 0.35 and 1.42 for predicting no change", "least_change_taken_as_resolved": "0.95 eV"}}}, "known_limit": "Our DFT code often warns that a k-mesh, which is shifted off Γ, lacks the crystal's symmetry. For 107 bulk crystals with that warning, the HSE06 gaps were within 0.1 eV of VASP's. Its effect on the slabs is untested.", "warnings": ["Zn₂SnO₄ is a small ordered cell, which stands for a crystal whose mixed atoms are usually disordered. Its gap and band edges may differ from a random one's by a few tenths of an eV.", "Nothing tests how far the two crystals would react in time, or whether this interface could be grown. Other faces, endings or oxygen contents can give very different values."], "caution": "Some of these results are doubtful; see the notes after them.", "substrate": {"formula": "Sc2O2S", "space_group": "P6_3/mmc", "lattice_lengths_A": [3.527, 3.527, 12.538], "face": "(0001)", "cells_in_the_ending": 1, "outer_planes_before_relaxing": "O, Sc at 0.5 Å, S at 2.3 Å", "on_the_relaxed_bare_face": "each element's outermost atom lies at a depth of 0.0 Å for O, 0.6 Å for Sc and 2.4 Å for S", "hse06_gap_eV": 3.24, "r2scan_rvv10_gap_without_spin_orbit_coupling_eV": 2.39, "spin_orbit_coupling_included": false, "bare_ionisation_energy_eV": 6.02, "bare_electron_affinity_eV": 2.78}, "film": {"formula": "Zn2SnO4", "space_group": "Imma", "lattice_lengths_A": [5.984, 6.236, 8.66], "face": "(101)", "cells_in_the_ending": 2, "outer_planes_before_relaxing": "Zn, Zn₂ at 0.7 Å, O₈ at 1.3 Å, Zn₂Sn₄ at 2.5 Å", "on_the_relaxed_bare_face": "each element's outermost atom lies at a depth of 0.0 Å for Zn, 0.4 Å for O and 1.6 Å for Sn", "note": "The lattice lengths are the unstrained crystal's, and the bare levels the strained film's.", "hse06_gap_eV": 2.82, "r2scan_rvv10_gap_without_spin_orbit_coupling_eV": 1.53, "spin_orbit_coupling_included": true, "bare_ionisation_energy_eV": 7.16, "bare_electron_affinity_eV": 4.35}, "fit": "2 cells of Zn₂SnO₄(101) on 6 of Sc₂O₂S(0001), with [1-1-1] along [1-100], in 64.7 Å² and 230 atoms; the film is strained by +0.5% and −2.0% in the plane and +0.7% along its normal", "values": {"valence_offset_eV": -1.4, "conduction_offset_eV": -1.83, "work_of_separation_J_per_m2": 1.14, "shortest_distance_across_A": 1.83, "interface_dipole_eV": -0.26, "alignment": "staggered (type II), with the lower conduction edge in Zn₂SnO₄ and the higher valence edge in Sc₂O₂S"}, "standard_errors": {}, "definitions": {"valence_offset_eV": "The film's valence edge less the substrate's.", "conduction_offset_eV": "The film's conduction edge less the substrate's.", "work_of_separation_J_per_m2": "The energy to part the interface into two relaxed slabs, with the film still strained.", "shortest_distance_across_A": "The shortest distance between an atom of the substrate and one of the film.", "interface_dipole_eV": "How far joining raises the film's levels against the substrate's, from where a common vacuum level puts them."}, "search": ["the learned potential PET-MAD, with D3's dispersion, relaxed 32 placings, and has a work of separation of 1.37 J/m² for this one, against its own bare slabs", "Sc₂O₂S ends, before relaxing and in one cell of its face, in O, Sc at 0.5 Å, S at 2.3 Å", "Zn₂SnO₄(101) is made neutral by a partly filled outer plane, and ends, before relaxing and in 2 cells of its face, in Zn, Zn₂ at 0.7 Å, O₈ at 1.3 Å, Zn₂Sn₄ at 2.5 Å", "Zn₂SnO₄'s indices are on its ordered cell's axes, and its (101) is the (111) face of its parent spinel"], "other_endings": [], "bonding": "shortest distance across 1.83 Å (Zn–O, the film's atom first); contacts within 1.17 times their covalent radii and 0.7 Å of both atoms' shortest: Zn–O 4.6 per nm² at 1.83–2.00 Å, O–Sc 4.6 per nm² at 2.05–2.58 Å", "structure": {"cell_A": [[0.0, 6.11, 0.0], [-10.582, 0.0, 0.0], [0.0, 0.0, 57.6]], "symbols": "O Sc S Sc O O Sc S Sc O O Sc S Sc O O Sc S Sc O O Sc S Sc O O Sc S Sc O O Sc S Sc O O Sc S Sc O O Sc S Sc O O Sc S Sc O O Sc S Sc O O Sc S Sc O O Sc S Sc O O Sc S Sc O O Sc S Sc O O Sc S Sc O O Sc S Sc O O Sc S Sc O Zn Zn Zn O O O O O O O O Zn Sn Sn Zn Sn Sn O O O O O O O O Zn Zn Zn Zn Zn Zn O O O O O O O O Zn Sn Sn Zn Sn Sn O O O O O O O O Zn Zn Zn Zn Zn Zn O O O O O O O O Zn Sn Sn Zn Sn Sn O O O O O O O O Zn Zn Zn Zn Zn Zn O O O O O O O O Zn Sn Sn Zn Sn Sn O O O O O O O O Zn Zn Zn Zn Zn Zn O O O O O O O O Zn Sn Sn Zn Sn Sn O O O O O O O O Zn Zn Zn", "substrate_atoms": 90, "positions_from_the_learned_potential_A": [[-7.06, 2.04, 7.18], [-5.3, 1.02, 7.75], [-7.06, 6.11, 9.54], [-5.29, 1.02, 11.33], [-7.06, 2.04, 11.84], [-5.29, 1.02, 13.47], [-7.05, 2.04, 14.0], [-7.05, -0.0, 15.79], [-7.05, 2.04, 17.58], [-5.29, 1.02, 18.1], [-7.05, 2.05, 19.74], [-5.29, 1.02, 20.32], [-7.05, 0.03, 22.05], [-4.65, 0.45, 25.72], [-7.5, 2.33, 24.68], [-8.82, 5.09, 7.18], [-7.06, 4.07, 7.75], [-8.82, 3.05, 9.54], [-7.06, 4.07, 11.33], [-8.82, 5.09, 11.84], [-7.05, 4.07, 13.47], [-8.82, 5.09, 14.0], [-8.82, 3.05, 15.79], [-8.82, 5.09, 17.58], [-7.05, 4.07, 18.1], [-8.83, 5.09, 19.72], [-7.04, 4.09, 20.27], [-8.82, 3.07, 22.01], [-7.03, 4.15, 23.86], [-8.84, 5.16, 24.33], [-3.53, 2.04, 7.18], [-1.77, 1.02, 7.75], [-3.53, 6.11, 9.54], [-1.77, 1.02, 11.33], [-3.53, 2.04, 11.84], [-1.76, 1.02, 13.47], [-3.53, 2.04, 14.0], [-3.53, -0.0, 15.79], [-3.53, 2.04, 17.58], [-1.76, 1.02, 18.1], [-3.53, 2.04, 19.75], [-1.79, 1.0, 20.23], [-3.5, 6.05, 22.02], [-1.86, 0.96, 23.68], [-3.4, 1.86, 24.59], [-5.29, 5.09, 7.18], [-3.53, 4.07, 7.75], [-5.3, 3.05, 9.54], [-3.53, 4.07, 11.33], [-5.3, 5.09, 11.84], [-3.53, 4.07, 13.47], [-5.29, 5.09, 14.0], [-5.29, 3.05, 15.79], [-5.29, 5.09, 17.58], [-3.53, 4.07, 18.1], [-5.3, 5.11, 19.73], [-3.55, 4.09, 20.26], [-5.31, 3.06, 22.09], [-3.61, 3.85, 23.83], [-5.17, 4.92, 24.59], [-0.0, 2.04, 7.18], [-8.82, 1.02, 7.75], [-0.0, 6.11, 9.54], [-8.82, 1.02, 11.33], [-0.0, 2.04, 11.84], [-8.82, 1.02, 13.47], [-0.0, 2.04, 14.0], [0.0, 0.0, 15.79], [-0.0, 2.04, 17.58], [-8.82, 1.02, 18.1], [-0.0, 2.03, 19.73], [-8.79, 1.01, 20.23], [-0.01, 0.0, 22.01], [-8.74, 1.04, 23.72], [-0.03, 2.07, 24.31], [-1.77, 5.09, 7.18], [-0.0, 4.07, 7.75], [-1.77, 3.05, 9.54], [-0.0, 4.07, 11.33], [-1.77, 5.09, 11.84], [-0.0, 4.07, 13.47], [-1.76, 5.09, 14.0], [-1.76, 3.05, 15.79], [-1.76, 5.09, 17.58], [-0.0, 4.07, 18.1], [-1.75, 5.07, 19.71], [-10.58, 4.06, 20.21], [-1.78, 3.05, 22.06], [-10.51, 4.17, 23.69], [-1.76, 5.1, 24.56], [-7.51, 1.75, 50.42], [-5.62, 4.92, 49.55], [-0.43, 1.94, 49.56], [-3.82, 4.94, 49.32], [-6.58, 0.45, 49.45], [-9.1, 1.96, 49.47], [-1.27, 3.54, 49.37], [-6.64, 3.28, 49.5], [-1.29, 0.3, 49.38], [-3.97, 1.83, 49.3], [-9.17, 4.96, 49.25], [-8.36, 0.34, 48.1], [-8.34, 3.46, 48.19], [-5.62, 1.88, 48.17], [-2.99, 3.39, 48.39], [-3.01, 0.34, 48.28], [-0.4, 4.96, 48.28], [-7.42, 1.93, 47.12], [-2.09, 5.02, 47.06], [-4.76, 0.43, 47.01], [-10.03, 3.48, 47.02], [-7.5, 4.91, 47.03], [-4.78, 3.31, 47.03], [-2.29, 1.87, 47.07], [-10.06, 0.26, 47.02], [-5.65, 4.91, 46.38], [-0.46, 1.84, 46.41], [-9.21, 4.99, 45.74], [-3.84, 1.97, 45.77], [-7.33, 2.07, 45.05], [-2.04, 5.13, 45.05], [-5.48, 2.04, 44.42], [-8.3, 3.67, 44.42], [-0.19, 5.09, 44.42], [-3.01, 0.61, 44.42], [-8.3, 0.41, 44.43], [-3.01, 3.47, 44.43], [-5.64, 5.01, 44.42], [-0.35, 1.96, 44.42], [-10.02, 3.54, 43.26], [-10.02, 0.49, 43.26], [-7.37, 5.07, 43.26], [-4.73, 0.49, 43.26], [-4.73, 3.54, 43.26], [-2.08, 2.02, 43.26], [-9.1, 5.13, 42.1], [-3.81, 2.07, 42.1], [-6.45, 3.62, 42.09], [-1.16, 0.56, 42.09], [-9.27, 1.99, 42.09], [-6.45, 0.36, 42.1], [-3.98, 5.05, 42.09], [-1.16, 3.42, 42.1], [-7.41, 1.96, 41.47], [-2.12, 5.01, 41.47], [-0.29, 2.06, 40.78], [-5.59, 5.12, 40.78], [-9.04, 5.22, 40.09], [-3.75, 2.17, 40.09], [-7.19, 5.18, 39.46], [-10.01, 0.7, 39.46], [-1.9, 2.13, 39.46], [-4.72, 3.76, 39.46], [-10.01, 3.56, 39.47], [-4.72, 0.51, 39.47], [-7.35, 2.05, 39.46], [-2.06, 5.1, 39.46], [-1.15, 0.58, 38.3], [-1.15, 3.64, 38.3], [-9.08, 2.11, 38.3], [-6.44, 3.64, 38.3], [-6.44, 0.58, 38.3], [-3.79, 5.16, 38.3], [-0.23, 2.17, 37.14], [-5.52, 5.22, 37.14], [-8.16, 0.66, 37.13], [-2.87, 3.71, 37.13], [-0.4, 5.14, 37.14], [-8.16, 3.51, 37.14], [-5.69, 2.09, 37.14], [-2.87, 0.46, 37.14], [-9.12, 5.11, 36.51], [-3.83, 2.05, 36.51], [-2.0, 5.21, 35.82], [-7.3, 2.15, 35.82], [-0.17, 2.26, 35.13], [-5.46, 5.31, 35.13], [-8.9, 2.22, 34.5], [-1.14, 3.85, 34.5], [-3.61, 5.28, 34.5], [-6.43, 0.8, 34.5], [-1.14, 0.6, 34.51], [-6.43, 3.65, 34.51], [-9.06, 5.2, 34.5], [-3.77, 2.14, 34.5], [-2.86, 3.73, 33.34], [-2.86, 0.67, 33.34], [-0.21, 5.26, 33.34], [-8.15, 0.67, 33.34], [-8.15, 3.73, 33.34], [-5.5, 2.2, 33.34], [-1.94, 5.31, 32.18], [-7.23, 2.26, 32.18], [-9.87, 3.8, 32.17], [-4.58, 0.75, 32.17], [-2.11, 2.18, 32.18], [-9.87, 0.55, 32.18], [-7.4, 5.23, 32.18], [-4.58, 3.61, 32.18], [-0.25, 2.14, 31.59], [-5.54, 5.2, 31.54], [-3.71, 2.32, 30.88], [-8.96, 5.3, 30.87], [-1.91, 5.36, 30.21], [-7.19, 2.37, 30.19], [-0.06, 5.34, 29.62], [-2.85, 0.86, 29.62], [-5.33, 2.39, 29.58], [-8.1, 3.97, 29.57], [-2.88, 3.77, 29.47], [-8.06, 0.69, 29.54], [-0.22, 2.22, 29.55], [-5.48, 5.3, 29.45], [-4.62, 0.79, 28.64], [-4.59, 3.81, 28.24], [-1.97, 2.23, 28.4], [-9.84, 3.82, 28.49], [-9.85, 0.72, 28.47], [-7.22, 5.33, 28.26], [-3.73, 2.2, 27.32], [-9.01, 5.38, 27.33], [-0.98, 0.82, 27.21], [-6.32, 3.84, 27.2], [-3.73, 5.37, 27.08], [-1.0, 3.63, 27.23], [-9.11, 2.24, 27.31], [-6.2, 0.65, 27.05], [-1.82, 5.24, 26.57], [-7.3, 2.24, 26.62], [-0.06, 2.33, 26.13]], "relaxed_positions_A": [[-7.06, 2.04, 7.18], [-5.3, 1.02, 7.75], [-7.06, 6.11, 9.54], [-5.29, 1.02, 11.33], [-7.06, 2.04, 11.84], [-5.29, 1.02, 13.47], [-7.05, 2.04, 14.0], [-7.05, 0.0, 15.79], [-7.05, 2.04, 17.58], [-5.29, 1.02, 18.1], [-7.05, 2.05, 19.74], [-5.29, 1.02, 20.32], [-7.06, 0.03, 22.05], [-4.65, 0.44, 25.7], [-7.5, 2.33, 24.69], [-8.82, 5.09, 7.18], [-7.06, 4.07, 7.75], [-8.82, 3.05, 9.54], [-7.06, 4.07, 11.33], [-8.82, 5.09, 11.84], [-7.05, 4.07, 13.47], [-8.82, 5.09, 14.0], [-8.82, 3.05, 15.79], [-8.82, 5.09, 17.58], [-7.05, 4.07, 18.1], [-8.83, 5.09, 19.72], [-7.04, 4.09, 20.26], [-8.82, 3.08, 22.02], [-7.04, 4.15, 23.84], [-8.84, 5.16, 24.34], [-3.53, 2.04, 7.18], [-1.77, 1.02, 7.75], [-3.53, 6.11, 9.54], [-1.77, 1.02, 11.33], [-3.53, 2.04, 11.84], [-1.76, 1.02, 13.47], [-3.53, 2.04, 14.0], [-3.53, 0.0, 15.79], [-3.53, 2.04, 17.58], [-1.76, 1.02, 18.1], [-3.53, 2.04, 19.75], [-1.79, 0.99, 20.23], [-3.51, 6.05, 22.03], [-1.86, 0.96, 23.68], [-3.4, 1.85, 24.6], [-5.29, 5.09, 7.18], [-3.53, 4.07, 7.75], [-5.3, 3.05, 9.54], [-3.53, 4.07, 11.33], [-5.3, 5.09, 11.84], [-3.53, 4.07, 13.47], [-5.29, 5.09, 14.0], [-5.29, 3.05, 15.79], [-5.29, 5.09, 17.58], [-3.53, 4.07, 18.1], [-5.3, 5.1, 19.73], [-3.54, 4.09, 20.26], [-5.32, 3.06, 22.1], [-3.63, 3.84, 23.81], [-5.17, 4.91, 24.62], [-0.0, 2.04, 7.18], [-8.82, 1.02, 7.75], [-0.0, 6.11, 9.54], [-8.82, 1.02, 11.33], [-0.0, 2.04, 11.84], [-8.82, 1.02, 13.47], [0.0, 2.04, 14.0], [0.0, 0.0, 15.79], [0.0, 2.04, 17.58], [-8.82, 1.02, 18.1], [-0.01, 2.03, 19.74], [-8.8, 1.01, 20.23], [-0.01, 0.01, 22.02], [-8.74, 1.04, 23.72], [-0.03, 2.08, 24.31], [-1.77, 5.09, 7.18], [-0.0, 4.07, 7.75], [-1.77, 3.05, 9.54], [-0.0, 4.07, 11.33], [-1.77, 5.09, 11.84], [0.0, 4.07, 13.47], [-1.76, 5.09, 14.0], [-1.76, 3.05, 15.79], [-1.76, 5.09, 17.58], [0.0, 4.07, 18.1], [-1.75, 5.07, 19.71], [-10.58, 4.06, 20.21], [-1.79, 3.05, 22.07], [-10.51, 4.18, 23.69], [-1.74, 5.11, 24.57], [-7.5, 1.75, 50.43], [-5.61, 4.93, 49.56], [-0.42, 1.94, 49.57], [-3.81, 4.95, 49.33], [-6.57, 0.46, 49.45], [-9.09, 1.97, 49.48], [-1.26, 3.55, 49.38], [-6.63, 3.28, 49.5], [-1.28, 0.31, 49.39], [-3.96, 1.83, 49.3], [-9.16, 4.97, 49.26], [-8.34, 0.35, 48.1], [-8.33, 3.47, 48.19], [-5.61, 1.89, 48.18], [-2.98, 3.4, 48.4], [-3.0, 0.35, 48.28], [-0.38, 4.97, 48.29], [-7.41, 1.94, 47.13], [-2.08, 5.03, 47.07], [-4.75, 0.44, 47.02], [-10.02, 3.49, 47.03], [-7.49, 4.92, 47.03], [-4.77, 3.32, 47.03], [-2.28, 1.88, 47.07], [-10.05, 0.27, 47.03], [-5.64, 4.91, 46.38], [-0.45, 1.85, 46.42], [-9.2, 5.0, 45.74], [-3.83, 1.98, 45.77], [-7.32, 2.08, 45.05], [-2.03, 5.14, 45.05], [-5.47, 2.05, 44.43], [-8.29, 3.67, 44.43], [-0.18, 5.1, 44.43], [-3.0, 0.62, 44.43], [-8.29, 0.42, 44.44], [-3.0, 3.48, 44.44], [-5.63, 5.02, 44.42], [-0.34, 1.96, 44.42], [-10.01, 3.55, 43.26], [-10.01, 0.5, 43.26], [-7.36, 5.08, 43.26], [-4.72, 0.5, 43.26], [-4.72, 3.55, 43.26], [-2.07, 2.02, 43.26], [-9.09, 5.14, 42.1], [-3.8, 2.08, 42.1], [-6.44, 3.62, 42.09], [-1.15, 0.57, 42.09], [-9.26, 2.0, 42.1], [-6.44, 0.37, 42.1], [-3.97, 5.05, 42.1], [-1.15, 3.43, 42.1], [-7.4, 1.97, 41.47], [-2.11, 5.02, 41.47], [-0.28, 2.07, 40.78], [-5.58, 5.12, 40.78], [-9.03, 5.23, 40.1], [-3.74, 2.17, 40.1], [-7.18, 5.19, 39.47], [-10.0, 0.71, 39.47], [-1.89, 2.14, 39.47], [-4.71, 3.77, 39.47], [-10.0, 3.57, 39.48], [-4.71, 0.51, 39.48], [-7.34, 2.06, 39.47], [-2.05, 5.11, 39.47], [-1.14, 0.59, 38.3], [-1.14, 3.64, 38.3], [-9.07, 2.12, 38.31], [-6.43, 3.64, 38.3], [-6.43, 0.59, 38.3], [-3.78, 5.17, 38.31], [-0.22, 2.17, 37.15], [-5.51, 5.23, 37.15], [-8.15, 0.66, 37.13], [-2.86, 3.72, 37.13], [-0.39, 5.15, 37.14], [-8.15, 3.52, 37.14], [-5.68, 2.09, 37.14], [-2.86, 0.47, 37.14], [-9.11, 5.11, 36.52], [-3.82, 2.06, 36.52], [-1.99, 5.22, 35.83], [-7.29, 2.16, 35.83], [-0.16, 2.27, 35.14], [-5.45, 5.32, 35.14], [-8.89, 2.23, 34.51], [-1.13, 3.86, 34.51], [-3.6, 5.29, 34.51], [-6.42, 0.8, 34.51], [-1.13, 0.61, 34.52], [-6.42, 3.66, 34.52], [-9.05, 5.2, 34.51], [-3.76, 2.15, 34.51], [-2.85, 3.74, 33.35], [-2.85, 0.68, 33.35], [-0.2, 5.26, 33.35], [-8.14, 0.68, 33.35], [-8.14, 3.74, 33.35], [-5.49, 2.21, 33.35], [-1.93, 5.32, 32.19], [-7.22, 2.27, 32.19], [-9.86, 3.81, 32.18], [-4.57, 0.76, 32.18], [-2.1, 2.19, 32.18], [-9.86, 0.56, 32.19], [-7.39, 5.24, 32.18], [-4.57, 3.61, 32.19], [-0.24, 2.15, 31.57], [-5.53, 5.21, 31.52], [-3.7, 2.33, 30.87], [-8.94, 5.31, 30.87], [-1.9, 5.37, 30.2], [-7.17, 2.38, 30.18], [-0.04, 5.36, 29.63], [-2.83, 0.88, 29.62], [-5.31, 2.4, 29.58], [-8.09, 3.98, 29.57], [-2.87, 3.77, 29.48], [-8.05, 0.7, 29.55], [-0.21, 2.22, 29.56], [-5.46, 5.31, 29.45], [-4.6, 0.8, 28.63], [-4.57, 3.83, 28.24], [-1.96, 2.24, 28.4], [-9.82, 3.82, 28.49], [-9.84, 0.73, 28.48], [-7.2, 5.34, 28.26], [-3.71, 2.22, 27.32], [-8.99, 5.39, 27.35], [-0.97, 0.83, 27.22], [-6.31, 3.85, 27.21], [-3.72, 5.38, 27.1], [-0.99, 3.63, 27.23], [-9.1, 2.25, 27.32], [-6.19, 0.66, 27.06], [-1.81, 5.24, 26.57], [-7.28, 2.26, 26.62], [-0.04, 2.33, 26.13]], "largest_force_eV_per_A": 0.01}, "notes_on_the_results": {"warnings": ["Zn₂SnO₄'s bare levels, and so the dipole, are those of its partly filled plane, and may be far from a real surface's. So may the line-up, where the crystals hardly bond.", "The joined cell has rearranged, moving an atom of Sc in Sc₂O₂S by 2.0 Å, and another search could end elsewhere.", "Alone, the slab of Zn₂SnO₄ has rearranged, moving an atom of Zn by 1.9 Å. Its bare levels are that slab's, and the work is measured against it.", "The joined cell is the search's own, and wasn't started again from the lower bare film, so it may not be the lowest. A lower one would have a higher work, and could have another line-up and dipole.", "The comparison with measurements had each search's own bare slabs and joined cell, so it doesn't test a work that is found this way."]}, "run_times": ["structure search with the learned potential PET-MAD and D3 (230 atoms): 920 s on 16 vCPUs (AMD EPYC).", "r²SCAN+rVV10 potentials and edges of a bulk crystal in our DFT code, 2 runs (10 to 14 atoms): 7 to 10 s each on 16 vCPUs (AMD EPYC, Intel Xeon).", "HSE06 band edges of a bulk crystal in our DFT code, 2 runs (10 to 14 atoms): 10 to 15 s each on 16 vCPUs (AMD EPYC).", "r²SCAN+rVV10 relaxation of a slab in our DFT code, 3 runs (90 to 230 atoms): 60 to 1,749 s each on 16 vCPUs (Intel Xeon).", "r²SCAN+rVV10 single point of a slab in our DFT code, 3 runs (90 to 230 atoms): 40 to 716 s each on 16 vCPUs (Intel Xeon).", "r²SCAN+rVV10 relaxation of the film that starts from the table's slab in our DFT code (140 atoms): 447 s on 16 vCPUs (Intel Xeon).", "r²SCAN+rVV10 single point of the film that starts from the table's slab in our DFT code (140 atoms): 218 s on 16 vCPUs (Intel Xeon).", "HSE06 band edges of Sc₂O₂S, at listed points and over the zone, in our DFT code (10 atoms): 13 s on 16 vCPUs (AMD EPYC).", "HSE06 band edges of Zn₂SnO₄, at listed points and over the zone, in our DFT code (14 atoms): 13 s on 16 vCPUs (Intel Xeon)."]}